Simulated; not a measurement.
{"subject": "Diffusion of H along the Σ11 (113)[1-10] symmetric tilt boundary of Al (fcc)", "series": ["Solutes and the host's own atoms diffusing along the Σ11 (113)[1-10] symmetric tilt boundary of Al (fcc), in which the moving element changes", "Diffusion of H along grain boundaries of Al (fcc), in which the boundary changes", "Diffusion of H along the Σ11 (113)[1-10] symmetric tilt boundary of metals, in which the host changes"], "method": "Plane-wave PAW r²SCAN, at a cutoff of 510 eV, with no spin–orbit coupling, zero-point energy, tunnelling or entropy. The periodic cell has 154 sites and one defect, 9.4 Å from its images. Its size is fixed, as are the atoms at its second boundary, 13.4 Å away. The perfect crystal's cell has 108 sites, and meshes that are about as dense. A learned potential proposed the defect's forms and the hops between them, some of several atoms at once, within about 4.5 Å of the boundary. An optimiser of ours then relaxed on r²SCAN's forces the forms that might be lowest, and the forms and saddles of the lowest routes, aiming at 0.03 eV/Å, on 4 k-points and with a Gaussian smearing of 0.25 eV. Those runs had no spin. Each relaxed hop was traced from end to end, in steps that move no atom by more than about 0.7 Å, so a short one may have no points but its ends and its top. No frequencies were calculated. Each energy is a single point on 24 k-points, with a search for lower electronic states, extrapolated from a smearing of 0.15 eV. There the program solves a few k-points and interpolates to the rest, and the search's trials take a coarser mesh. The other methods are such single points on r²SCAN's deciding structures, on 24 k-points, scaled to their own volume of Al: PBEsol (480 eV, lengths × 1.0048) and RPBE (480 eV, lengths × 1.0177). Lengths, charges and moments are r²SCAN's. A route is a chain of hops that carries H on without end, at least partly along the named direction, and its migration barrier is its highest point over that defect's lowest form. Each activation energy counts from the lowest state in its own cell, so where the boundary binds the mover it can have a higher one than the crystal and still carry more. An activation energy adds the cost of forming that defect from the lowest state of H in the same cell, with the host's atoms taken from or given to the perfect crystal. H was made to travel only as an interstitial.", "known_errors": "In random cases without a gap, a second search, twice as hard and on another potential, changed the easiest direction's value by 0.03 eV on average (2% of the mean value), and by over 0.1 eV in 4 of 32, and the other direction's by 0.02 eV on average (1% of the mean value), and by over 0.1 eV in 3 of 32. In tests, mostly of metals' grain boundaries, a new search in a cell of about twice the area changed the easiest direction's value by 0.15 eV on average (8% of the mean value), and by over 0.1 eV in 7 of 12, and the other direction's by 0.13 eV on average (6% of the mean value), and by over 0.1 eV in 3 of 11. One ordered boundary or interface at 0 K isn't a real one, which is more disordered and has many routes.", "lab_check": "This sort missed its lab check, of activation energies in metals. Differences between guests in one metal were off by 0.41 eV, or 148% of their measured size. Differences between metals' self-diffusion were off by 0.50 eV, or 54% of their measured size. Most guests' measurements are of the triple product, which includes segregation, and were compared with the route's top over the guest in the perfect crystal. The median of three of our higher-energy boundaries stood for a polycrystal. Each was taken in its easiest direction, though a real polycrystal needs the harder ones too.", "clean_boundary": {"method": "r²SCAN", "crystal": "fcc", "sigma": 11, "disorientation_deg": 50.48, "energy_J_m2": 0.238, "excess_volume_A": 0.19, "work_of_separation_J_m2": 1.95, "roomiest_hole_radius_A": 2.15, "roomiest_hole_radius_in_the_bulk_A": 2.0, "repeat_in_coincidence_cells": 1, "found_by": "A search of 2,033 trials on interatomic potentials, ranked by the learned PET-MAD, varied the grains' slide, the boundary's number of atoms and its repeat, at the crystal's composition. r²SCAN relaxed the lowest candidates, and this is the lowest of those that ended soundly, or the simplest that ties with it."}, "in_the_perfect_crystal": [{"defect": "H on a site", "searched": {"PET-MAD": {"starts": 5, "forms": 1}, "r²SCAN": {"forms": 1}}, "forms": [{"form": "A", "H": {"neighbours_A": {"Al": [1.84, 1.84, 1.84]}, "next_atom_beyond_those_A": 3.19, "Voronoi_volume_A3": 13.8, "from_the_nearest_Al_site_A": 1.54}, "over_the_lowest_form_eV": {"r²SCAN": 0.0}}], "lowest_form_over_the_lowest_state_of_H_here_eV": {"r²SCAN": 0.32, "PBEsol": 0.42, "RPBE": 0.3}}, {"defect": "H as an interstitial", "searched": {"PET-MAD": {"starts": 23, "forms": 2, "paths": 7}, "r²SCAN": {"forms": 2, "paths": 2, "further_tops_looked_at": 1}}, "forms": [{"form": "A", "H": {"neighbours_A": {"Al": [1.84, 1.85, 1.85, 1.85]}, "next_atom_beyond_those_A": 3.3, "Voronoi_volume_A3": 9.8}, "over_the_lowest_form_eV": {"r²SCAN": 0.0}}], "lowest_form_over_the_lowest_state_of_H_here_eV": {"r²SCAN": 0.0, "PBEsol": 0.0, "RPBE": 0.0}, "main_hops": [{"hop": 1, "between_forms": ["A", "A"], "atoms_that_move_A": [["H", 1.99]], "H_at_the_top": {"neighbours_A": {"Al": [1.78, 1.78, 1.78]}, "next_atom_beyond_those_A": 2.59, "Voronoi_volume_A3": 9.3}, "top_over_its_two_ends_eV": {"r²SCAN": [0.21, 0.21]}, "top_over_the_lowest_form_eV": {"r²SCAN": 0.21}}], "lowest_route_in_any_direction": {"hops_in_a_repeat": 2, "repeat_A": 2.83, "highest_hop": 1, "migration_barrier_eV": {"r²SCAN": 0.21, "PBEsol": 0.17, "RPBE": 0.18}}}], "at_the_boundary": [{"defect": "H on a site", "searched": {"PET-MAD": {"starts": 20, "forms": 6}, "r²SCAN": {"forms": 5}}, "forms": [{"form": "A", "H": {"height_A": 0.31, "neighbours_A": {"Al": [1.72, 1.77]}, "next_atom_beyond_those_A": 2.9, "Voronoi_volume_A3": 15.2, "from_the_nearest_Al_site_A": 1.3}, "over_the_lowest_form_eV": {"r²SCAN": 0.0}}, {"form": "B", "H": {"height_A": 2.06, "neighbours_A": {"Al": [1.81, 1.85, 1.86]}, "next_atom_beyond_those_A": 3.16, "Voronoi_volume_A3": 13.9, "from_the_nearest_Al_site_A": 1.51}, "over_the_lowest_form_eV": {"r²SCAN": 0.13}}], "lowest_form_over_the_lowest_state_of_H_here_eV": {"r²SCAN": 0.32, "PBEsol": 0.39, "RPBE": 0.28}}, {"defect": "H as an interstitial", "searched": {"PET-MAD": {"starts": 62, "forms": 16, "paths": 294}, "r²SCAN": {"forms": 6, "paths": 8, "further_tops_looked_at": 30}}, "forms": [{"form": "A", "H": {"height_A": 0.0, "neighbours_A": {"Al": [1.74, 1.74, 1.81]}, "next_atom_beyond_those_A": 3.07, "Voronoi_volume_A3": 11.5}, "over_the_lowest_form_eV": {"r²SCAN": 0.0}}, {"form": "B", "H": {"height_A": 0.04, "neighbours_A": {"Al": [1.94, 1.99, 2.0, 2.04, 2.07]}, "next_atom_beyond_those_A": 3.21, "Voronoi_volume_A3": 9.9}, "over_the_lowest_form_eV": {"r²SCAN": 0.1}}, {"form": "C", "H": {"height_A": 0.58, "neighbours_A": {"Al": [1.88, 1.88, 2.02, 2.23, 2.26]}, "next_atom_beyond_those_A": 2.84, "Voronoi_volume_A3": 9.7}, "over_the_lowest_form_eV": {"r²SCAN": 0.16}}, {"form": "D", "H": {"height_A": 1.34, "neighbours_A": {"Al": [1.84, 1.85, 1.86]}, "next_atom_beyond_those_A": 2.36, "Voronoi_volume_A3": 9.4}, "over_the_lowest_form_eV": {"r²SCAN": 0.22}}], "lowest_form_over_the_lowest_state_of_H_here_eV": {"r²SCAN": 0.0, "PBEsol": 0.0, "RPBE": 0.0}, "main_hops": [{"hop": 1, "between_forms": ["C", "A"], "atoms_that_move_A": [["H", 1.68]], "H_at_the_top": {"height_A": 0.06, "neighbours_A": {"Al": [1.82, 2.1, 2.11, 2.21]}, "next_atom_beyond_those_A": 2.48, "Voronoi_volume_A3": 9.8}, "top_over_its_two_ends_eV": {"r²SCAN": [0.04, 0.2]}, "top_over_the_lowest_form_eV": {"r²SCAN": 0.2}}, {"hop": 2, "between_forms": ["D", "B"], "atoms_that_move_A": [["H", 1.55]], "H_at_the_top": {"height_A": 1.04, "neighbours_A": {"Al": [1.78, 1.79, 1.81]}, "next_atom_beyond_those_A": 2.65, "Voronoi_volume_A3": 10.0}, "top_over_its_two_ends_eV": {"r²SCAN": [0.0, 0.12]}, "top_over_the_lowest_form_eV": {"r²SCAN": 0.22}}, {"hop": 3, "between_forms": ["B", "A"], "atoms_that_move_A": [["H", 1.93]], "H_at_the_top": {"height_A": 0.01, "neighbours_A": {"Al": [1.8, 1.81]}, "next_atom_beyond_those_A": 2.25, "Voronoi_volume_A3": 10.1}, "top_over_its_two_ends_eV": {"r²SCAN": [0.12, 0.22]}, "top_over_the_lowest_form_eV": {"r²SCAN": 0.22}}, {"hop": 4, "between_forms": ["D", "C"], "atoms_that_move_A": [["H", 3.17]], "H_at_the_top": {"height_A": 1.3, "neighbours_A": {"Al": [1.79, 1.8, 1.8]}, "next_atom_beyond_those_A": 2.59, "Voronoi_volume_A3": 9.7, "Bader_charge_e": -1.16}, "top_over_its_two_ends_eV": {"r²SCAN": [0.12, 0.18]}, "top_over_the_lowest_form_eV": {"r²SCAN": 0.34}}], "lowest_route_along_[1-10]": {"hops_in_a_repeat": 2, "repeat_A": {"[1-10]": 2.82, "[33-2]": 0.0}, "highest_hop": 1, "migration_barrier_eV": {"r²SCAN": 0.2, "PBEsol": 0.08, "RPBE": 0.17}}, "lowest_route_along_[33-2]": {"hops_in_a_repeat": 4, "repeat_A": {"[1-10]": 4.24, "[33-2]": 4.68}, "highest_hop": 4, "migration_barrier_eV": {"r²SCAN": 0.34, "PBEsol": 0.22, "RPBE": 0.25}}}], "result": {"in the perfect crystal": {"carried_in_r²SCAN_by": "H as an interstitial", "activation_energy_eV": {"r²SCAN": 0.21, "PBEsol": 0.17, "RPBE": 0.18}}, "along [1-10]": {"carried_in_r²SCAN_by": "H as an interstitial", "activation_energy_eV": {"r²SCAN": 0.2, "PBEsol": 0.08, "RPBE": 0.17}}, "along [33-2]": {"carried_in_r²SCAN_by": "H as an interstitial", "activation_energy_eV": {"r²SCAN": 0.34, "PBEsol": 0.22, "RPBE": 0.25}}, "segregation_energy_eV_negative_if_bound": {"r²SCAN": -0.25, "PBEsol": -0.15, "RPBE": -0.17}, "easiest_top_over_the_lowest_state_in_the_perfect_crystal_eV": {"r²SCAN": -0.05, "PBEsol": -0.07, "RPBE": -0.01}, "easiest_direction_less_the_perfect_crystal_eV": {"r²SCAN": -0.01, "PBEsol": -0.09, "RPBE": -0.01}, "agreement": "In PBEsol the activation energy is lower along the boundary. In r²SCAN and RPBE the difference is within 0.05 eV of zero. They span 0.08 eV, or 89% of the largest.", "with_the_segregation_energy_counted": {"about": "That difference plus the segregation energy is the change in the activation energy of the flux of H, while it's dilute and in equilibrium with the perfect crystal. A strongly bound one soon fills its sites, and then gains less.", "easiest_direction_less_the_perfect_crystal_eV": {"r²SCAN": -0.26, "PBEsol": -0.24, "RPBE": -0.18}, "agreement": "The methods agree on the sign. In r²SCAN, PBEsol and RPBE that flux has a lower activation energy along the boundary. They span 0.08 eV, or 31% of the largest."}, "log10_rates": {"about": "The common logarithm of (kT/h) exp(−E/kT), per second, with that activation energy as E. The prefactor is assumed, and entropies and correlation are left out, so it may be off by a few powers of ten.", "at_100_C": {"easiest direction": {"r²SCAN": 10.2, "PBEsol": 11.8, "RPBE": 10.6, "spread": 1.6}, "perfect crystal": {"r²SCAN": 10.1, "PBEsol": 10.6, "RPBE": 10.5, "spread": 0.5}}, "at_400_C": {"easiest direction": {"r²SCAN": 11.6, "PBEsol": 12.5, "RPBE": 11.9, "spread": 0.9}, "perfect crystal": {"r²SCAN": 11.6, "PBEsol": 11.9, "RPBE": 11.8, "spread": 0.3}}}}, "structures": {"of": "H as an interstitial, at the boundary, relaxed in r²SCAN", "cell_A": [[9.8863, 4.6841, 0.0], [0.0, 9.3683, 0.0], [0.0, 0.0, 26.8784]], "boundary_at_z_A": 13.44, "symbols": "Al Al Al Al Al Al Al Al Al Al Al Al Al Al Al Al Al Al Al Al Al Al Al Al Al Al Al Al Al Al Al Al Al Al Al Al Al Al Al Al Al Al Al Al Al Al Al Al Al Al Al Al Al Al Al Al Al Al Al Al Al Al Al Al Al Al Al Al Al Al Al Al Al Al Al Al Al Al Al Al Al Al Al Al Al Al Al Al Al Al Al Al Al Al Al Al Al Al Al Al Al Al Al Al Al Al Al Al Al Al Al Al Al Al Al Al Al Al Al Al Al Al Al Al Al Al Al Al Al Al Al Al Al Al Al Al Al Al Al Al Al Al Al Al Al Al Al Al Al Al Al Al Al Al H", "lowest_form_A": [[2.12, 2.37, 0.0], [0.71, 0.22, 1.34], [0.71, 0.22, 25.54], [3.53, 7.05, 0.0], [2.12, 4.9, 1.34], [2.12, 4.9, 25.54], [4.94, 11.73, 0.0], [3.53, 9.59, 1.34], [3.53, 9.59, 25.54], [6.36, 7.05, 0.0], [4.94, 4.9, 1.34], [4.94, 4.9, 25.54], [7.77, 11.73, 0.0], [6.36, 9.59, 1.34], [6.36, 9.59, 25.54], [9.18, 7.05, 0.0], [7.77, 4.9, 1.34], [7.77, 4.9, 25.54], [10.59, 11.73, 0.0], [9.18, 9.59, 1.34], [9.18, 9.59, 25.54], [3.53, 2.77, 2.46], [2.12, 0.65, 3.71], [2.12, 3.2, 4.89], [0.71, 1.06, 6.12], [3.53, 3.61, 7.3], [2.12, 1.48, 8.53], [2.12, 4.03, 9.71], [0.72, 1.92, 10.97], [3.54, 4.5, 12.09], [2.12, 2.5, 13.44], [3.56, 4.5, 14.78], [0.73, 1.92, 15.9], [2.13, 4.04, 17.17], [2.13, 1.49, 18.34], [3.54, 3.62, 19.57], [0.71, 1.06, 20.76], [2.12, 3.19, 21.98], [2.12, 0.64, 23.16], [3.53, 2.77, 24.42], [4.94, 7.46, 2.46], [3.53, 5.33, 3.71], [3.53, 7.88, 4.89], [2.12, 5.75, 6.12], [4.94, 8.3, 7.3], [3.53, 6.16, 8.52], [3.54, 8.71, 9.68], [2.12, 6.57, 10.92], [4.93, 9.15, 12.1], [3.55, 7.01, 13.44], [4.95, 9.15, 14.78], [2.13, 6.58, 15.95], [3.55, 8.72, 17.19], [3.54, 6.17, 18.35], [4.96, 8.3, 19.57], [2.13, 5.75, 20.76], [3.54, 7.88, 21.99], [3.53, 5.33, 23.16], [4.95, 7.45, 24.42], [6.36, 12.14, 2.46], [4.94, 10.01, 3.71], [4.94, 12.56, 4.89], [3.53, 10.43, 6.12], [6.35, 12.99, 7.31], [4.94, 10.86, 8.54], [4.94, 13.41, 9.72], [3.52, 11.28, 10.97], [6.36, 13.84, 12.1], [4.95, 11.7, 13.43], [6.38, 13.84, 14.77], [3.53, 11.29, 15.9], [4.95, 13.41, 17.16], [4.95, 10.86, 18.34], [6.36, 12.99, 19.57], [3.54, 10.43, 20.76], [4.95, 12.56, 21.98], [4.95, 10.01, 23.16], [6.36, 12.14, 24.42], [7.77, 7.45, 2.46], [6.36, 5.33, 3.71], [6.36, 7.88, 4.89], [4.95, 5.75, 6.12], [7.77, 8.3, 7.31], [6.36, 6.17, 8.54], [6.36, 8.72, 9.72], [4.95, 6.61, 10.96], [7.76, 9.15, 12.1], [6.37, 7.01, 13.44], [7.78, 9.16, 14.77], [4.96, 6.61, 15.91], [6.37, 8.73, 17.16], [6.37, 6.18, 18.34], [7.77, 8.3, 19.57], [4.95, 5.75, 20.76], [6.36, 7.88, 21.98], [6.36, 5.33, 23.16], [7.77, 7.45, 24.42], [9.18, 12.14, 2.46], [7.77, 10.02, 3.71], [7.76, 12.56, 4.89], [6.36, 10.43, 6.12], [9.17, 12.98, 7.3], [7.76, 10.86, 8.54], [7.76, 13.41, 9.72], [6.35, 11.29, 10.97], [9.18, 13.84, 12.1], [7.77, 11.69, 13.43], [9.2, 13.84, 14.78], [6.36, 11.29, 15.9], [7.78, 13.41, 17.16], [7.77, 10.86, 18.34], [9.18, 12.99, 19.58], [6.36, 10.44, 20.76], [7.77, 12.56, 21.98], [7.77, 10.01, 23.16], [9.18, 12.14, 24.42], [10.59, 7.45, 2.46], [9.18, 5.33, 3.71], [9.18, 7.88, 4.89], [7.77, 5.75, 6.12], [10.59, 8.3, 7.31], [9.18, 6.17, 8.54], [9.18, 8.72, 9.72], [7.77, 6.6, 10.97], [10.58, 9.18, 12.09], [9.2, 7.01, 13.44], [10.6, 9.19, 14.78], [7.78, 6.61, 15.9], [9.19, 8.73, 17.16], [9.19, 6.18, 18.34], [10.6, 8.3, 19.57], [7.78, 5.75, 20.76], [9.18, 7.88, 21.98], [9.18, 5.33, 23.16], [10.6, 7.45, 24.42], [12.01, 12.14, 2.46], [10.59, 10.01, 3.71], [10.59, 12.56, 4.89], [9.18, 10.43, 6.12], [12.0, 12.98, 7.29], [10.59, 10.85, 8.52], [10.58, 13.4, 9.68], [9.17, 11.29, 10.96], [12.0, 13.74, 12.01], [10.6, 11.7, 13.44], [12.02, 13.74, 14.86], [9.19, 11.3, 15.91], [10.6, 13.4, 17.19], [10.6, 10.86, 18.35], [12.01, 12.98, 19.58], [9.18, 10.43, 20.76], [10.59, 12.56, 21.99], [10.59, 10.01, 23.16], [12.01, 12.14, 24.41], [2.17, 0.69, 13.44]], "top_of_the_easiest_route_A": [[2.12, 2.37, 0.0], [0.71, 0.22, 1.34], [0.71, 0.22, 25.54], [3.53, 7.05, 0.0], [2.12, 4.9, 1.34], [2.12, 4.9, 25.54], [4.94, 11.73, 0.0], [3.53, 9.59, 1.34], [3.53, 9.59, 25.54], [6.36, 7.05, 0.0], [4.94, 4.9, 1.34], [4.94, 4.9, 25.54], [7.77, 11.73, 0.0], [6.36, 9.59, 1.34], [6.36, 9.59, 25.54], [9.18, 7.05, 0.0], [7.77, 4.9, 1.34], [7.77, 4.9, 25.54], [10.59, 11.73, 0.0], [9.18, 9.59, 1.34], [9.18, 9.59, 25.54], [3.53, 2.77, 2.46], [2.12, 0.64, 3.71], [2.12, 3.19, 4.89], [0.71, 1.06, 6.12], [3.53, 3.62, 7.31], [2.12, 1.48, 8.53], [2.12, 4.04, 9.71], [0.7, 1.92, 10.93], [3.54, 4.48, 12.1], [2.17, 2.4, 13.44], [3.57, 4.49, 14.78], [0.72, 1.92, 15.94], [2.14, 4.04, 17.16], [2.14, 1.49, 18.34], [3.54, 3.62, 19.56], [0.72, 1.06, 20.75], [2.13, 3.19, 21.98], [2.12, 0.64, 23.16], [3.53, 2.77, 24.41], [4.94, 7.45, 2.47], [3.53, 5.33, 3.72], [3.53, 7.88, 4.89], [2.12, 5.75, 6.12], [4.94, 8.3, 7.31], [3.53, 6.17, 8.54], [3.53, 8.71, 9.72], [2.12, 6.59, 10.96], [4.93, 9.14, 12.1], [3.54, 7.02, 13.44], [4.96, 9.15, 14.77], [2.13, 6.6, 15.91], [3.55, 8.72, 17.16], [3.55, 6.17, 18.34], [4.96, 8.3, 19.56], [2.13, 5.75, 20.75], [3.54, 7.88, 21.98], [3.53, 5.33, 23.16], [4.95, 7.45, 24.41], [6.36, 12.14, 2.47], [4.94, 10.01, 3.71], [4.94, 12.56, 4.9], [3.53, 10.43, 6.12], [6.35, 12.98, 7.31], [4.94, 10.85, 8.54], [4.94, 13.4, 9.72], [3.51, 11.28, 10.98], [6.36, 13.82, 12.1], [4.96, 11.68, 13.44], [6.38, 13.83, 14.77], [3.54, 11.28, 15.89], [4.96, 13.4, 17.16], [4.96, 10.86, 18.33], [6.37, 12.98, 19.57], [3.54, 10.43, 20.75], [4.95, 12.56, 21.98], [4.95, 10.01, 23.16], [6.36, 12.14, 24.41], [7.77, 7.45, 2.46], [6.36, 5.33, 3.72], [6.36, 7.88, 4.89], [4.94, 5.75, 6.13], [7.77, 8.3, 7.31], [6.36, 6.16, 8.54], [6.36, 8.71, 9.72], [4.95, 6.6, 10.97], [7.76, 9.14, 12.1], [6.37, 7.0, 13.44], [7.79, 9.14, 14.77], [4.96, 6.6, 15.9], [6.37, 8.72, 17.16], [6.37, 6.17, 18.33], [7.78, 8.3, 19.57], [4.95, 5.75, 20.75], [6.36, 7.88, 21.98], [6.36, 5.33, 23.16], [7.77, 7.45, 24.41], [9.18, 12.14, 2.46], [7.77, 10.02, 3.72], [7.77, 12.56, 4.9], [6.36, 10.43, 6.13], [9.18, 12.98, 7.31], [7.77, 10.85, 8.54], [7.76, 13.4, 9.72], [6.35, 11.27, 10.97], [9.16, 13.81, 12.1], [7.78, 11.67, 13.44], [9.19, 13.81, 14.78], [6.37, 11.28, 15.9], [7.78, 13.4, 17.16], [7.78, 10.86, 18.34], [9.19, 12.98, 19.57], [6.36, 10.43, 20.75], [7.77, 12.56, 21.98], [7.77, 10.01, 23.16], [9.18, 12.14, 24.41], [10.59, 7.45, 2.46], [9.18, 5.33, 3.72], [9.18, 7.88, 4.89], [7.77, 5.75, 6.12], [10.59, 8.3, 7.3], [9.18, 6.17, 8.53], [9.18, 8.72, 9.71], [7.77, 6.59, 10.98], [10.59, 9.13, 12.1], [9.21, 6.99, 13.43], [10.61, 9.14, 14.78], [7.79, 6.59, 15.9], [9.2, 8.72, 17.16], [9.19, 6.17, 18.34], [10.6, 8.3, 19.57], [7.78, 5.75, 20.75], [9.19, 7.88, 21.98], [9.18, 5.33, 23.16], [10.6, 7.45, 24.41], [12.0, 12.14, 2.46], [10.59, 10.01, 3.72], [10.59, 12.56, 4.9], [9.18, 10.43, 6.13], [12.0, 12.98, 7.31], [10.59, 10.85, 8.54], [10.59, 13.4, 9.72], [9.18, 11.27, 10.97], [12.0, 13.82, 12.09], [10.61, 11.68, 13.44], [12.02, 13.82, 14.79], [9.19, 11.27, 15.91], [10.61, 13.4, 17.17], [10.61, 10.86, 18.34], [12.02, 12.98, 19.57], [9.19, 10.43, 20.75], [10.6, 12.56, 21.98], [10.6, 10.01, 23.16], [12.01, 12.14, 24.41], [0.99, 1.02, 13.38]]}, "run_times": ["search for forms and paths on the learned potential PET-MAD, 22 runs (108 to 155 atoms): 1 to 1,065 s each on 8 vCPUs (AMD EPYC, AMD EPYC 9755, Intel Xeon).", "search for forms and paths on the learned potential PET-MAD, 2 runs (154 to 155 atoms): 26 to 1,496 s each on 16 vCPUs (AMD EPYC 9755, Intel Xeon).", "r²SCAN relaxations of forms, paths and saddles in the DFT code, 21 runs (108 to 155 atoms): 40 to 673 s each on 8 vCPUs (AMD EPYC).", "force constants on the learned potential PET-MAD, from which DFT's optimiser starts (154 atoms): 78 s on 8 vCPUs (AMD EPYC 9755).", "r²SCAN relaxations of forms, paths and saddles in the DFT code (154 atoms): 8 s on one H100.", "r²SCAN single point, with a search for lower electronic states, in the DFT code, 4 runs (154 to 155 atoms): 19 to 23 s each on one H100.", "r²SCAN single point, with a search for lower electronic states, in the DFT code (154 atoms): 22 s on one H200.", "PBEsol stresses of the perfect crystal, for its lattice, in the DFT code (1 atoms): 4 s on 16 vCPUs (AMD EPYC).", "PBEsol single point, with a search for lower electronic states, in the DFT code, 2 runs (154 to 155 atoms): 15 to 17 s each on one H100.", "PBEsol single point, with a search for lower electronic states, in the DFT code, 4 runs (108 to 155 atoms): 13 to 18 s each on one H200.", "RPBE stresses of the perfect crystal, for its lattice, in the DFT code (1 atoms): 4 s on 16 vCPUs (AMD EPYC).", "RPBE single point, with a search for lower electronic states, in the DFT code, 2 runs (154 to 155 atoms): 24 to 31 s each on one H100.", "RPBE single point, with a search for lower electronic states, in the DFT code, 4 runs (108 to 155 atoms): 14 to 17 s each on one H200.", "r²SCAN single point, with a search for lower electronic states, in the DFT code, 7 runs (108 to 155 atoms): 115 to 263 s each on 16 vCPUs (AMD EPYC).", "PBEsol single point, with a search for lower electronic states, in the DFT code (154 atoms): 118 s on 16 vCPUs (AMD EPYC).", "RPBE single point, with a search for lower electronic states, in the DFT code (154 atoms): 147 s on 16 vCPUs (AMD EPYC).", "r²SCAN single point, with a search for lower electronic states, in the DFT code, 3 runs (108 to 109 atoms): 123 to 138 s each on 8 vCPUs (AMD EPYC).", "PBEsol single point, with a search for lower electronic states, in the DFT code, 3 runs (108 to 109 atoms): 55 to 62 s each on 8 vCPUs (AMD EPYC).", "RPBE single point, with a search for lower electronic states, in the DFT code, 3 runs (108 to 109 atoms): 65 to 79 s each on 8 vCPUs (AMD EPYC)."]}